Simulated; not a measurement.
{"series": "Wet etching by NH₂O⁻, with 3 further water molecules: A bond at a corner of a ten-atom cage cut from silicon and capped with H, as on a (111) face", "what_changes": "the centre's groups", "about": "These values are gathered from the members' own records, and the series may have further members that aren't given here. A pair of members is compared in the methods that have both. The methods disagree on it if two put it in opposite orders, each by more than any stated margin, and it's otherwise too close to tell if one is within that margin. Signs are counted likewise. A percentage is null where the mean size is within the margin. Agreement between methods doesn't show that they're right.", "quantities": [{"quantity": "the free-energy barrier at 25 °C, in kJ/mol, as the largest rise from the separate reactants, their complex or an intermediate", "methods_and_checks": ["Each cluster is a free molecule, whose name gives the bond that breaks after a dash, or as atoms 1 and 2 of its SMILES, and one step's rate isn't a film's etch rate. The functionals' values are def2-TZVPD single points by PySCF 2.15.1, in SMD water unless another continuum is named, on B3LYP-D4's structures, which a learned potential proposed, and with B3LYP-D4's vibrations. Any CCSD(T) is Psi4 1.11's DLPNO, with MP2's correction to the basis limit and ωB97M-V's solvation. The separate reactants are the cluster alone, and the etchant with its waters, each at 1 mol/L but for water, which is pure. Every method's barrier is along the path whose top is the lowest found by ωB97M-V, though it may start from a minimum beside that path, and every method's highest free energy is on that same path, which needn't be the lowest by the other methods. These calculations missed their check against measurements. ωB97M-V's barriers are 13 kJ/mol (17%) off on average for molecules in water, and order 49 of 53 clearly different pairs rightly, but its differences are about as far off as the measured ones are large. Against films' etch rates it's 27 kJ/mol (30%) off for Si, Ge and their compounds, and 44 (54%) too low for metals' oxides. It orders only 24 of 35 clear pairs of films rightly, and wrongly makes nitride faster than silica in dilute HF, and Ge slower than Si in H₂O₂."], "members": [{"member": "Si(OH)–Si at a corner of a ten-atom cage cut from silicon and capped with H, as on a (111) face", "note": "Associative.", "ωB97M-V": 38.7, "PBE0-D3(BJ)": 53.2, "r²SCAN-D4": 48.8, "LC-ωPBE-D3(BJ)": 60.8, "ωB97M-V in C-PCM": 42.7}, {"member": "SiF–Si at a corner of a ten-atom cage cut from silicon and capped with H, as on a (111) face", "note": "Associative.", "ωB97M-V": 45.2, "PBE0-D3(BJ)": 57.5, "ωB97M-V in C-PCM": 49.6}]}, {"quantity": "the path's highest free energy above the separate reactants at 25 °C, in kJ/mol", "methods_and_checks": ["Each cluster is a free molecule, whose name gives the bond that breaks after a dash, or as atoms 1 and 2 of its SMILES, and one step's rate isn't a film's etch rate. The functionals' values are def2-TZVPD single points by PySCF 2.15.1, in SMD water unless another continuum is named, on B3LYP-D4's structures, which a learned potential proposed, and with B3LYP-D4's vibrations. Any CCSD(T) is Psi4 1.11's DLPNO, with MP2's correction to the basis limit and ωB97M-V's solvation. The separate reactants are the cluster alone, and the etchant with its waters, each at 1 mol/L but for water, which is pure. Every method's barrier is along the path whose top is the lowest found by ωB97M-V, though it may start from a minimum beside that path, and every method's highest free energy is on that same path, which needn't be the lowest by the other methods. These calculations missed their check against measurements. ωB97M-V's barriers are 13 kJ/mol (17%) off on average for molecules in water, and order 49 of 53 clearly different pairs rightly, but its differences are about as far off as the measured ones are large. Against films' etch rates it's 27 kJ/mol (30%) off for Si, Ge and their compounds, and 44 (54%) too low for metals' oxides. It orders only 24 of 35 clear pairs of films rightly, and wrongly makes nitride faster than silica in dilute HF, and Ge slower than Si in H₂O₂."], "members": [{"member": "Si(OH)–Si at a corner of a ten-atom cage cut from silicon and capped with H, as on a (111) face", "ωB97M-V": 20.0, "PBE0-D3(BJ)": 30.5, "r²SCAN-D4": 26.3, "LC-ωPBE-D3(BJ)": 44.1, "ωB97M-V in C-PCM": 21.3}, {"member": "SiF–Si at a corner of a ten-atom cage cut from silicon and capped with H, as on a (111) face", "ωB97M-V": 37.5, "PBE0-D3(BJ)": 52.1, "ωB97M-V in C-PCM": 49.6}]}]}